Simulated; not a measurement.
{"series": "Adsorption of compounds of Ru on AlN(0001), with NH₂ on three in four of the top Al atoms and NH₃ on the rest", "what_changes": "the ligands", "about": "These values are gathered from the members' own records, and the series may have further members that aren't given here. A pair of members is compared in the methods that have both. The methods disagree on it if two put it in opposite orders, each by more than any stated margin, and it's otherwise too close to tell if one is within that margin. Signs are counted likewise. A percentage is null where the mean size is within the margin. Agreement between methods doesn't show that they're right.", "quantities": [{"quantity": "adsorption energy, in eV", "methods_and_checks": ["Plane-wave PAW DFT, with one adsorbate in a periodic slab's cell. A learned potential proposed the poses, r²SCAN+rVV10 relaxed the best, and the other functionals took its lowest structure, which they relaxed again on metals and left as it was elsewhere, so another form may be lower in them. Each value is for the lowest structure found in which the adsorbate stays whole, counted from the clean slab and the free adsorbate, and is negative for binding. A member that reacted in every start, or in effect in its lowest structure, is missing. Reactions weren't searched for and no barrier was calculated, so a member with no remark on a lower product may be only metastable too. Members can also differ in their cell, as each one's coverage shows, and unlike surfaces in their slab's thickness and in how fully they're ended."], "members": [{"member": "RuO4", "note": "1.0 per nm²; no bond to the surface; its class is unchecked against measurements; its own record has a doubt", "r²SCAN+rVV10": -0.5, "rev-vdW-DF2": -0.42, "RPBE-D3": -0.54, "HSE06-D3": -0.4}, {"member": "RuCp2", "note": "1.0 per nm²; no bond to the surface; its class is unchecked against measurements", "r²SCAN+rVV10": -0.52, "rev-vdW-DF2": -0.42, "RPBE-D3": -0.55, "HSE06-D3": -0.55, "ωB97M-V": -0.61}, {"member": "Ru(EtCp)2", "note": "1.0 per nm²; no bond to the surface; without the slab its periodic images attract it by 0.07 eV in r²SCAN+rVV10; its class is unchecked against measurements", "r²SCAN+rVV10": -0.82, "rev-vdW-DF2": -0.71, "RPBE-D3": -0.83, "HSE06-D3": -0.85, "ωB97M-V": -0.94}], "agreement": {"margin": 0.05, "all methods": {"on_each_member's_sign": {"agree": 3, "disagree": 0}, "on_each_pair's_order": {"agree": 2, "disagree": 0, "too_close_to_tell": 1}}, "rev-vdW-DF2 against r²SCAN+rVV10": {"on_each_member's_sign": {"agree": 3, "disagree": 0}, "on_each_pair's_order": {"agree": 2, "disagree": 0, "too_close_to_tell": 1}, "mean_difference": 0.0967, "mean_absolute_difference_as_percent_of_the_mean_size": 15.8, "mean_absolute_difference_in_changes_between_members_as_percent_of_their_mean_size": 9.4}, "RPBE-D3 against r²SCAN+rVV10": {"on_each_member's_sign": {"agree": 3, "disagree": 0}, "on_each_pair's_order": {"agree": 2, "disagree": 0, "too_close_to_tell": 1}, "mean_difference": -0.0267, "mean_absolute_difference_as_percent_of_the_mean_size": 4.3, "mean_absolute_difference_in_changes_between_members_as_percent_of_their_mean_size": 9.4}, "HSE06-D3 against r²SCAN+rVV10": {"on_each_member's_sign": {"agree": 3, "disagree": 0}, "on_each_pair's_order": {"agree": 2, "disagree": 0, "too_close_to_tell": 1}, "mean_difference": 0.0133, "mean_absolute_difference_as_percent_of_the_mean_size": 8.7, "mean_absolute_difference_in_changes_between_members_as_percent_of_their_mean_size": 40.6}, "ωB97M-V against r²SCAN+rVV10": {"on_each_member's_sign": {"agree": 2, "disagree": 0}, "on_each_pair's_order": {"agree": 1, "disagree": 0}, "mean_difference": -0.105, "mean_absolute_difference_as_percent_of_the_mean_size": 15.7, "mean_absolute_difference_in_changes_between_members_as_percent_of_their_mean_size": 10.0}}}]}